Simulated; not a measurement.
{"series": "Thermal ALD on Ti₅Si₃(0001) from Ti(CH3CH(CH3)O)4", "what_changes": "the co-reactant", "about": "These values are gathered from the members' own records, and the series may have further members that aren't given here. A pair of members is compared in the methods that have both. The methods disagree on it if two put it in opposite orders, each by more than any stated margin, and it's otherwise too close to tell if one is within that margin. Signs are counted likewise. A percentage is null where the mean size is within the margin. Agreement between methods doesn't show that they're right.", "quantities": [{"quantity": "the width of the film's window of self-limited growth up to 400 °C, in K (25 for each temperature in it)", "methods_and_checks": ["Our own mean-field simulations of thermal ALD on one face of the film, every 25 °C from 50 to 650 °C, with rate constants from plane-wave DFT: rev-vdW-DF2's structures and vibrations, and each functional's single points. Doses are 10 Pa of the precursor for 2 s and 100 Pa of each co-reactant for 10 s. optB88-vdW is close kin to rev-vdW-DF2, and RPBE has no dispersion, which can give a molecule a false barrier to landing. The model has only the film's own surface and buries free carbon only where a quantity says so, so it can miss the decomposition that ends a real window. It assumes that by-products never return, so that an uphill cycle can run, that a dose of Si or B limits itself, and that just one layer of a compound film can react in a cycle, and mixes freely. It also assumes that H and a co-reactant's own species don't crowd the precursor's, though in DFT's layers they do. Many windows rest on that, so a note gives rev-vdW-DF2's value with shared crowding where it differs. Each cycle has its own list of steps, whose choice can change a carbon-bearing precursor's growth hundreds of times, and decide whether there is any. A full layer can jam, since a step's products need their whole size in it, which can give a false lack of growth. Growth can be very sensitive to those sizes: making one residue 7% smaller cut one cycle's a hundredfold, and giving fragments that differ only in H their own sizes, in place of one, moved some onsets by over 200 K, in several functionals alike. Growth counts as the film's where it's near its composition, the precursor doesn't go on depositing with its residues, and no one foreign solid stays favoured, with over one atom a nm² of its foreign elements on the face, through all the doses (in unlimited growth, the precursor's) of the last cycle, or of most of the last ones where they swing. One usually is after some dose, so a real film may be impure. Growth doesn't count as self-limited where a longer dose of the precursor, or of a co-reactant with Al or Zn, was found to raise the deposit steeply, to several layers. All four functionals put every checked deposition from a halide, a carbonyl or RuO4 too far uphill, by about half of its enthalpy's mean size, so a lack of growth, or etching, may be false even where they agree. This model missed our pass mark against published processes (70% of each outcome right, and temperatures within 50 K, better than guessing their median and 75% in order). So did an earlier version, whose cases guided its changes. It ran at its own doses, on flat faces, and is fitted to no case, but wasn't built blind to any. Growth counted, self-limited or not, at any temperature that the paper tried, unless one foreign solid stayed favoured. The figures are rev-vdW-DF2's. Its new cases are too few for a pass. Of 6 processes that grew the metal, it grew it in 3, but all of those are just old cases with one more dose. In 6 that grew an oxide or a nitride, it grew no metal, but nothing else either. For 7 precursors, its temperatures of decomposition were a mean 219 K from the published ones (42% of the absolute temperature; +162 K with its sign), or 120 K (23%; +40 K) if their carbon can become graphite, against 85 K for guessing their median. Many of the published ones are only upper bounds, and one is disputed. On the old cases, which are no test of the changes, it grew the metal in 19 of the 24 that did (RPBE in 4, and rev-vdW-DF2 in 2 if every adsorbate crowds every other), and wrongly in 3 of the 11 that didn't. It was off by 78 K (16%; +58 K) in 18 lowest reported temperatures of growth, against 47 K for guessing, and by 267 K (50%; +255 K) in 8 of decomposition, or 126 K (24%; +37 K) with graphite, against 86 K. Temperatures outside 50 to 650 °C count as those ends, and without graphite 9 of the 15 precursors didn't decompose below 650 °C. Most of the processes that grew the metal burn the ligands of Ru, Rh or Ir, and none confirms the model's growth from a chloride, or of a silicide or an aluminide. The model also missed our pass mark on published processes for Co, Cu, Ni, Pt, W and four nitrides, with no silicide or aluminide among them. They were listed beforehand, but the model was then changed after runs on closely related cycles, and a few weren't calculated. In rev-vdW-DF2 it grew the metal in 13 of 15 that did (7 if every adsorbate crowds every other, and 4 in RPBE), though two of those were only a Cu precursor's own decomposition. The count stayed at 13 until more of nitrogen's steps were added, which made it 14, but that came after these results had been seen, so the gain is no test. It grew the metal in just 2 of 12 more that had been set aside as poorer tests. It grew a conducting nitride in 2 of 10 that did, and only from 450 °C. Of 28 that gave an oxide, another nitride or nothing, it wrongly grew the conductor in 11 (4 with that crowding), and nothing in 14. With O₂ or O₃ as the only co-reactant, all 12 processes of Co, Cu, Ni and W really gave oxides, but it gave the metal in 7. It was off by a mean 122 K (23% of the absolute temperature; +89 K with its sign) in 11 lowest reported temperatures of growth, most of all on the nitrides, against 79 K for guessing their median. In 11 temperatures of decomposition, many only bounds and none on Cu or Ni, it was off by 264 K (51%; +264 K), or 135 K (26%; +84 K) with graphite, against 66 K. Those figures count as 650 °C the 2 that didn't grow below that, and the 7 that didn't decompose (1 with graphite)."], "members": [{"member": "Si2Cl6 and then H2", "note": "The precursor's carbon has no sink in the model's main runs, so any that stays shuts the face, and limits the growth by assumption. A lack of deposition by the precursor alone, or a window's upper end, is therefore no sign that it's stable. In the other limit, if its carbon can also become graphite with no barrier, which may be too easy, the precursor alone still stops up to 650 °C in rev-vdW-DF2. Other residues, or fragments that don't reach bare C, can still shut the face, so that is no sign of stability either. In rev-vdW-DF2 at 350 to 400 °C a dose converts or removes nearly all of the main solid in the one layer within reach, so with a deeper reach it might go on.", "rev-vdW-DF2": 0.0, "r²SCAN+rVV10": 0.0, "optB88-vdW": 0.0, "RPBE": 0.0}, {"member": "Si2H6", "note": "The precursor's carbon has no sink in the model's main runs, so any that stays shuts the face, and limits the growth by assumption. A lack of deposition by the precursor alone, or a window's upper end, is therefore no sign that it's stable. In the other limit, if its carbon can also become graphite with no barrier, which may be too easy, the precursor alone still stops up to 650 °C in rev-vdW-DF2. Other residues, or fragments that don't reach bare C, can still shut the face, so that is no sign of stability either.", "rev-vdW-DF2": 0.0, "r²SCAN+rVV10": 0.0, "optB88-vdW": 0.0, "RPBE": 0.0}, {"member": "Si3H8", "note": "The precursor's carbon has no sink in the model's main runs, so any that stays shuts the face, and limits the growth by assumption. A lack of deposition by the precursor alone, or a window's upper end, is therefore no sign that it's stable. In the other limit, if its carbon can also become graphite with no barrier, which may be too easy, the precursor alone still stops up to 650 °C in rev-vdW-DF2. Other residues, or fragments that don't reach bare C, can still shut the face, so that is no sign of stability either.", "rev-vdW-DF2": 0.0, "r²SCAN+rVV10": 0.0, "optB88-vdW": 0.0, "RPBE": 0.0}, {"member": "SiCl4 and then H2", "note": "The precursor's carbon has no sink in the model's main runs, so any that stays shuts the face, and limits the growth by assumption. A lack of deposition by the precursor alone, or a window's upper end, is therefore no sign that it's stable. In the other limit, if its carbon can also become graphite with no barrier, which may be too easy, the precursor alone still stops up to 650 °C in rev-vdW-DF2. Other residues, or fragments that don't reach bare C, can still shut the face, so that is no sign of stability either. In rev-vdW-DF2 at 350 to 400 °C a dose converts or removes nearly all of the main solid in the one layer within reach, so with a deeper reach it might go on.", "rev-vdW-DF2": 0.0, "r²SCAN+rVV10": 0.0, "optB88-vdW": 0.0, "RPBE": 0.0}, {"member": "SiH2Cl2", "note": "The precursor's carbon has no sink in the model's main runs, so any that stays shuts the face, and limits the growth by assumption. A lack of deposition by the precursor alone, or a window's upper end, is therefore no sign that it's stable. In the other limit, if its carbon can also become graphite with no barrier, which may be too easy, the precursor alone still stops up to 650 °C in rev-vdW-DF2. Other residues, or fragments that don't reach bare C, can still shut the face, so that is no sign of stability either. At 175 and 250 to 275 °C in RPBE the cycles don't settle, but swing, and their mean is given. Such swings need the model's uniform layer, and may not be real. In rev-vdW-DF2 at 275 to 400 °C a dose converts or removes nearly all of the main solid in the one layer within reach, so with a deeper reach it might go on.", "rev-vdW-DF2": 0.0, "r²SCAN+rVV10": 0.0, "optB88-vdW": 0.0, "RPBE": 0.0}, {"member": "SiH2I2", "note": "The precursor's carbon has no sink in the model's main runs, so any that stays shuts the face, and limits the growth by assumption. A lack of deposition by the precursor alone, or a window's upper end, is therefore no sign that it's stable. In the other limit, if its carbon can also become graphite with no barrier, which may be too easy, the precursor alone still stops up to 650 °C in rev-vdW-DF2. Other residues, or fragments that don't reach bare C, can still shut the face, so that is no sign of stability either. Up to 400 °C the film is etched as TiI4 (which is assumed to be as volatile as TiBr4) in only some functionals (300 to 350 °C in rev-vdW-DF2; 250 to 400 °C in optB88-vdW; 200 to 325 °C in RPBE), so that may be their error.", "rev-vdW-DF2": 0.0, "r²SCAN+rVV10": 0.0, "optB88-vdW": 0.0, "RPBE": 0.0}, {"member": "SiH3CH3", "note": "The precursor's carbon has no sink in the model's main runs, so any that stays shuts the face, and limits the growth by assumption. A lack of deposition by the precursor alone, or a window's upper end, is therefore no sign that it's stable. In the other limit, if its carbon can also become graphite with no barrier, which may be too easy, the precursor alone still stops up to 650 °C in rev-vdW-DF2. Other residues, or fragments that don't reach bare C, can still shut the face, so that is no sign of stability either. Near or below the simulated amounts of C*, DFT's layers rebuild the face or react, so their saturation is unsure, and a real face may go on reacting.", "rev-vdW-DF2": 0.0, "r²SCAN+rVV10": 0.0, "optB88-vdW": 0.0, "RPBE": 0.0}, {"member": "SiH3Cl", "note": "The precursor's carbon has no sink in the model's main runs, so any that stays shuts the face, and limits the growth by assumption. A lack of deposition by the precursor alone, or a window's upper end, is therefore no sign that it's stable. In the other limit, if its carbon can also become graphite with no barrier, which may be too easy, the precursor alone still stops up to 650 °C in rev-vdW-DF2. Other residues, or fragments that don't reach bare C, can still shut the face, so that is no sign of stability either.", "rev-vdW-DF2": 0.0, "r²SCAN+rVV10": 0.0, "optB88-vdW": 0.0, "RPBE": 0.0}, {"member": "SiH3N(CH3)2", "note": "The precursor's carbon has no sink in the model's main runs, so any that stays shuts the face, and limits the growth by assumption. A lack of deposition by the precursor alone, or a window's upper end, is therefore no sign that it's stable. In the other limit, if its carbon can also become graphite with no barrier, which may be too easy, the precursor alone still stops up to 650 °C in rev-vdW-DF2. Other residues, or fragments that don't reach bare C, can still shut the face, so that is no sign of stability either.", "rev-vdW-DF2": 0.0, "r²SCAN+rVV10": 0.0, "optB88-vdW": 0.0, "RPBE": 0.0}, {"member": "SiH4", "note": "The precursor's carbon has no sink in the model's main runs, so any that stays shuts the face, and limits the growth by assumption. A lack of deposition by the precursor alone, or a window's upper end, is therefore no sign that it's stable. In the other limit, if its carbon can also become graphite with no barrier, which may be too easy, the precursor alone still stops up to 650 °C in rev-vdW-DF2. Other residues, or fragments that don't reach bare C, can still shut the face, so that is no sign of stability either.", "rev-vdW-DF2": 0.0, "r²SCAN+rVV10": 0.0, "optB88-vdW": 0.0, "RPBE": 0.0}, {"member": "SiH4 and then H2", "note": "The precursor's carbon has no sink in the model's main runs, so any that stays shuts the face, and limits the growth by assumption. A lack of deposition by the precursor alone, or a window's upper end, is therefore no sign that it's stable. In the other limit, if its carbon can also become graphite with no barrier, which may be too easy, the precursor alone still stops up to 650 °C in rev-vdW-DF2. Other residues, or fragments that don't reach bare C, can still shut the face, so that is no sign of stability either.", "rev-vdW-DF2": 0.0, "r²SCAN+rVV10": 0.0, "optB88-vdW": 0.0, "RPBE": 0.0}, {"member": "SiHCl3 and then H2", "note": "The precursor's carbon has no sink in the model's main runs, so any that stays shuts the face, and limits the growth by assumption. A lack of deposition by the precursor alone, or a window's upper end, is therefore no sign that it's stable. In the other limit, if its carbon can also become graphite with no barrier, which may be too easy, the precursor alone still stops up to 650 °C in rev-vdW-DF2. Other residues, or fragments that don't reach bare C, can still shut the face, so that is no sign of stability either. In rev-vdW-DF2 the equations couldn't be integrated at some temperatures up to 400 °C, which count as giving no growth. In rev-vdW-DF2 at 300 to 350 °C a dose converts or removes nearly all of the main solid in the one layer within reach, so with a deeper reach it might go on.", "rev-vdW-DF2": 0.0, "r²SCAN+rVV10": 0.0, "optB88-vdW": 0.0, "RPBE": 0.0}], "agreement": {"margin": 25.0, "all methods but RPBE": {"on_each_member's_sign": {"agree": 0, "disagree": 0, "too_close_to_tell": 12}, "on_each_pair's_order": {"agree": 0, "disagree": 0, "too_close_to_tell": 66}}, "all methods": {"on_each_member's_sign": {"agree": 0, "disagree": 0, "too_close_to_tell": 12}, "on_each_pair's_order": {"agree": 0, "disagree": 0, "too_close_to_tell": 66}}, "r²SCAN+rVV10 against rev-vdW-DF2": {"on_each_member's_sign": {"agree": 0, "disagree": 0, "too_close_to_tell": 12}, "on_each_pair's_order": {"agree": 0, "disagree": 0, "too_close_to_tell": 66}, "mean_difference": 0.0, "mean_absolute_difference_as_percent_of_the_mean_size": null, "mean_absolute_difference_in_changes_between_members_as_percent_of_their_mean_size": null}, "optB88-vdW against rev-vdW-DF2": {"on_each_member's_sign": {"agree": 0, "disagree": 0, "too_close_to_tell": 12}, "on_each_pair's_order": {"agree": 0, "disagree": 0, "too_close_to_tell": 66}, "mean_difference": 0.0, "mean_absolute_difference_as_percent_of_the_mean_size": null, "mean_absolute_difference_in_changes_between_members_as_percent_of_their_mean_size": null}, "RPBE against rev-vdW-DF2": {"on_each_member's_sign": {"agree": 0, "disagree": 0, "too_close_to_tell": 12}, "on_each_pair's_order": {"agree": 0, "disagree": 0, "too_close_to_tell": 66}, "mean_difference": 0.0, "mean_absolute_difference_as_percent_of_the_mean_size": null, "mean_absolute_difference_in_changes_between_members_as_percent_of_their_mean_size": null}}}]}